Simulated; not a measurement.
{"property": "local vibrational modes of a defect", "host": "hexagonal La₂O₃", "formula": "La2O3", "defect": "Hf on a site of La paired with an interstitial H", "symbol": "Hf_La–H_i", "charge": "0", "space_group_of_the_host": "P-3m1", "series": ["Local modes of an interstitial H paired with another defect, in hexagonal La₂O₃", "Local modes of Hf_La–H_i in hexagonal La₂O₃, by charge", "Local modes of Hf_La–H_i(0) across hosts"], "method": "Every value is calculated by DFT, and not measured, in the plane-wave PAW program VASP 6.6.1, and is in the meta-GGA r²SCAN unless it's under another method's name. The cell has 120 sites, on the lattice of r²SCAN in our DFT code, with one mean-value k-point, a cutoff of 500 eV and the PAW files H_GW, Hf_sv_GW, La_GW and O_GW_new. Each run began with a rough one in PBEsol. The form and spin that it starts from were the lowest at this charge in HSE06, in a search of many sites, shapes and spins in our DFT code, on an earlier build, in which this charge is stable for some Fermi levels. That leaves out states whose carrier spreads into the host's bands. Such a search misses a lower form in about 4% of cases. r²SCAN relaxed that start, and moved the light atom (H#1) by ±0.02 Å along three axes. The other force constants began as the perfect supercell's in r²SCAN, with guessed springs for new bonds. Those that a local mode needs were then calculated, by further moves along it, until at least 95% of it lay along calculated moves. That analysis is by our own code. To compare methods, r²SCAN, the screened hybrid HSE06 and the GGAs PBEsol and RPBE were each set to relax the defect in a cell of 70 sites with one k-point, and to move it there along the highest of those modes, up to three (only the highest of a degenerate set), allowing for a small change in their shape. All keep that one lattice. Each method's own would change its values. There is no dispersion term, spin–orbit coupling, temperature or zero-point expansion of the lattice.", "lab_check": "For modes of H, r²SCAN passed a check against 43 measured lines, mostly stretches, in Si, Ge, III–V and II–VI compounds and oxides. Taking the anharmonic fundamental where one is given, it was 3.3% off on average and 12% at worst, and its changes between defects in one host were 15% off, with the right sign in all 61 that were over 3%. Ten of those stretches have only a harmonic value, which was 5% too high on average. With the same anharmonic shifts, HSE06 was about 4% off (mostly too high), PBEsol 6% (mostly too low) and RPBE 3%. Over both H and heavier atoms, 45 isotope shifts were 4.6% off. Most of the measured lines were read in abstracts, reviews and tables, and no mode in a gap of the host's bands was among them.", "known_error": "Most defects' modes in such crystals differ by under 3% between this cell and a smaller one. But among those for which the smaller was given up, as here, they differed by up to 15%, and no cell larger than this one was tried. Harder PAW files at 950 eV changed 115 defects' modes by 0.5% on average and 7% at most. Moving every atom changed three defects' by at most 0.2%. A mode near a band's edge can count as local in one cell and not in another, and one can be missed if it's weakly localised, above all in a gap, or if it lies mostly on a displaced neighbour. Under 1,000 cm⁻¹ HSE06's values, which come from its forces, are now and then rough. ", "definitions": "A local mode here lies outside the perfect crystal's phonon bands (over 1% above their top, or in a gap and 2.5% clear of them), and has at least 30% of its kinetic energy on the light atoms and their neighbours. The defect's other atoms may have modes of their own, which are given apart, and only where they were calculated and lie over 2% above the bands. The point group is that of the atoms within about 3 Å of the defect, to 0.05 Å. Modes that it makes degenerate are given as one, at their mean, since the cell's shape and its k-points can split them, and can lower the point group too. Wavenumbers are harmonic unless they're called anharmonic, and are for each element's commonest isotope. Whether a mode shows in infrared absorption or Raman scattering isn't calculated. A light atom's force constants and own wavenumbers are with every other atom held, along its three principal axes, and aren't lines of a spectrum. Its quartiles are those of the wavenumbers among which its kinetic energy along that axis is shared once all atoms move. Inside the host's bands these are rough, since they rest mostly on the perfect crystal's force constants, and are no sharp lines. A small v is a vacancy.", "notes": ["In its shape's description a list of an atom's neighbours stops at twelve, so more can lie within its range of lengths.", "A smaller cell, of 70 sites, was tried first and given up. A light atom's bond came out 2.0% off the search's.", "PBEsol has no values, as by our test it relaxed to another structure, or put the unpaired electrons elsewhere."], "structure_in_r²SCAN": {"shape": "One H lies between the sites, with 6 La at 2.45 to 2.84 Å and 6 O at 2.54 to 2.74 Å. One Hf lies on a 7-fold site of La, with 6 O at 2.09 to 2.18 Å. One O lies between the sites, with 4 La at 2.31 to 2.60 Å and 3 O at 2.86 to 2.87 Å. A 4-fold site of O is empty, 4.48 Å from the H, 2.67 Å from the Hf and 1.01 Å from the O.", "point_group": "Cs", "atoms_Å": {"H#1": "0.000 0.000 0.000", "La#2": "1.821 0.981 1.309", "La#3": "-1.821 0.981 1.309", "O#4": "2.062 1.017 -1.073", "O#5": "-2.062 1.017 -1.073", "O#6": "2.053 -1.317 0.788", "O#7": "-2.053 -1.317 0.788", "O#8": "0.000 2.572 0.617", "La#9": "0.000 2.004 -1.728", "O#10": "0.000 -2.522 -1.061", "La#11": "0.000 -2.382 1.364", "La#12": "1.943 -1.274 -1.633", "La#13": "-1.943 -1.274 -1.633", "Hf#14": "0.000 4.403 1.626", "O#15": "0.000 4.312 -2.050", "O#16": "1.556 3.509 2.832", "O#17": "0.000 6.233 2.809", "O#18": "-1.555 3.507 2.832"}, "largest_force_left_eV/Å": 0.006}, "electrons_in_r²SCAN": {"net_spin_μB": 0, "least_gap_within_one_spin_at_the_k_point_eV": 3.76, "energies_of_other_net_spins_above_it_unrelaxed_with_70_sites_and_one_k_point_eV": {"2 μB": 4.09}}, "top_of_the_host's_phonon_bands_in_r²SCAN": "552 cm⁻¹, from the force constants of a perfect cell of 120 sites. Those lack the long-range field of the longest longitudinal optical waves, which may lie higher, or in a gap. Without that field a gap among the optical bands can also close, and a mode in it then isn't listed.", "local_modes": [{"r²SCAN_wavenumber_cm⁻¹": 1083, "degeneracy": 1, "lies": "96% above the host's phonon bands", "shares_of_its_kinetic_energy": {"H#1": 0.97}, "moves_for_a_longest_of_1": {"H#1": "1.00 -0.01 0.00"}, "changes_of_bonds_with_those_moves": {"H#1–La#3": 0.75, "H#1–La#2": -0.74, "H#1–O#4": -0.83, "H#1–O#5": 0.84, "H#1–O#6": -0.83, "H#1–O#7": 0.81, "H#1–La#12": -0.69, "H#1–La#13": 0.68}, "direction_of_H#1's_move": "90° from the c axis", "isotopes_in_r²SCAN": [{"change": "D in place of H at H#1", "wavenumber_cm⁻¹": 781, "shift_cm⁻¹": -302.6, "ratio_of_H's_to_D's": 1.388}], "by_method_with_70_sites_and_one_k_point_cm⁻¹": {"r²SCAN": 1082, "HSE06": 1100, "RPBE": 1049}, "methods'_range_as_%_of_their_mean": 4.7}, {"r²SCAN_wavenumber_cm⁻¹": 924, "degeneracy": 1, "lies": "67% above the host's phonon bands", "shares_of_its_kinetic_energy": {"H#1": 0.93}, "moves_for_a_longest_of_1": {"H#1": "-0.01 -0.99 0.15"}, "changes_of_bonds_with_those_moves": {"H#1–La#3": 0.31, "H#1–La#2": 0.33, "H#1–O#4": 0.48, "H#1–O#5": 0.47, "H#1–O#6": -0.57, "H#1–O#7": -0.59, "H#1–O#8": 0.96, "H#1–La#9": 0.84, "H#1–O#10": -0.88, "H#1–La#11": -0.93, "H#1–La#12": -0.35, "H#1–La#13": -0.37}, "direction_of_H#1's_move": "82° from the c axis", "isotopes_in_r²SCAN": [{"change": "D in place of H at H#1", "wavenumber_cm⁻¹": 683, "shift_cm⁻¹": -241.8, "ratio_of_H's_to_D's": 1.354}], "by_method_with_70_sites_and_one_k_point_cm⁻¹": {"r²SCAN": 943, "HSE06": 947, "RPBE": 923}, "methods'_range_as_%_of_their_mean": 2.5}, {"r²SCAN_wavenumber_cm⁻¹": 818, "degeneracy": 1, "lies": "48% above the host's phonon bands", "shares_of_its_kinetic_energy": {"H#1": 0.9, "O#4": 0.02, "O#5": 0.02}, "moves_for_a_longest_of_1": {"H#1": "0.00 0.15 0.99"}, "changes_of_bonds_with_those_moves": {"H#1–La#3": -0.59, "H#1–La#2": -0.59, "H#1–O#4": 0.39, "H#1–O#5": 0.39, "H#1–O#6": -0.24, "H#1–O#7": -0.24, "H#1–O#8": -0.39, "H#1–La#9": 0.53, "H#1–O#10": 0.55, "H#1–La#11": -0.36, "H#1–La#12": 0.63, "H#1–La#13": 0.63}, "direction_of_H#1's_move": "9° from the c axis", "isotopes_in_r²SCAN": [{"change": "D in place of H at H#1", "wavenumber_cm⁻¹": 620, "shift_cm⁻¹": -198.1, "ratio_of_H's_to_D's": 1.319}], "by_method_with_70_sites_and_one_k_point_cm⁻¹": {"r²SCAN": 812, "HSE06": 835, "RPBE": 786}, "methods'_range_as_%_of_their_mean": 6.0}, {"r²SCAN_wavenumber_cm⁻¹": 618, "degeneracy": 1, "lies": "12% above the host's phonon bands", "motion": "It's mostly a motion of other atoms, with under a tenth of its kinetic energy on H#1.", "shares_of_its_kinetic_energy": {"O#8": 0.29, "O#16": 0.09, "O#18": 0.09, "O#17": 0.09}, "moves_for_a_longest_of_1": {"H#1": "0.00 0.38 -0.08", "O#6": "0.07 -0.01 0.03", "O#7": "-0.07 -0.01 0.03", "O#8": "0.00 0.80 0.60", "O#10": "0.00 -0.06 -0.03", "O#16": "-0.36 0.20 -0.37", "O#17": "0.00 -0.42 -0.35", "O#18": "0.36 0.20 -0.37"}, "changes_of_bonds_with_those_moves": {"H#1–La#3": -0.11, "H#1–La#2": -0.11, "H#1–O#4": -0.17, "H#1–O#5": -0.16, "H#1–O#6": 0.29, "H#1–O#7": 0.29, "H#1–O#8": 0.57, "H#1–La#9": -0.33, "H#1–O#10": 0.38, "H#1–La#11": 0.36, "H#1–La#12": 0.12, "H#1–La#13": 0.12}}, {"r²SCAN_wavenumber_cm⁻¹": 559, "degeneracy": 1, "lies": "1% above the host's phonon bands, but so near them that the longest longitudinal optical waves, which the cell lacks, may reach it", "motion": "It's mostly a motion of other atoms, with under a tenth of its kinetic energy on H#1.", "shares_of_its_kinetic_energy": {"O#15": 0.1, "O#6": 0.1, "O#7": 0.1, "O#8": 0.1, "O#4": 0.07, "O#5": 0.07, "O#10": 0.03}, "moves_for_a_longest_of_1": {"H#1": "0.00 0.07 -0.69", "La#2": "-0.06 -0.01 0.00", "La#3": "0.06 -0.01 0.00", "O#4": "0.75 0.21 -0.26", "O#5": "-0.75 0.21 -0.26", "O#6": "0.79 -0.57 0.16", "O#7": "-0.79 -0.56 0.16", "O#8": "0.00 0.82 0.53", "La#9": "0.00 -0.06 0.00", "O#10": "0.00 -0.52 -0.18", "Hf#14": "0.00 -0.07 0.01", "O#15": "0.00 1.00 -0.05", "O#16": "0.10 0.07 0.05", "O#17": "0.00 0.08 0.01", "O#18": "-0.10 0.07 0.05"}, "changes_of_bonds_with_those_moves": {"H#1–La#3": 0.3, "H#1–La#2": 0.29, "H#1–O#4": 0.48, "H#1–O#5": 0.48, "H#1–O#6": 1.22, "H#1–O#7": 1.22, "H#1–O#8": 1.01, "H#1–La#9": -0.55, "H#1–O#10": 0.35, "H#1–La#11": 0.36, "H#1–La#12": -0.4, "H#1–La#13": -0.4}}], "light_atoms_in_r²SCAN": [{"atom": "H#1", "neighbours_Å": {"La#3": 2.447, "La#2": 2.447, "O#4": 2.538, "O#5": 2.538, "O#6": 2.563, "O#7": 2.563, "O#8": 2.645, "La#9": 2.647, "O#10": 2.736, "La#11": 2.745, "La#12": 2.84, "La#13": 2.84}, "principal_axes": [{"axis": "-1.00 0.01 0.00", "force_constant_eV/Å²": 4.23, "own_wavenumber_cm⁻¹": 1069, "quartiles_cm⁻¹": [1080, 1080, 1080]}, {"axis": "0.01 0.99 -0.14", "force_constant_eV/Å²": 3.0, "own_wavenumber_cm⁻¹": 899, "quartiles_cm⁻¹": [920, 920, 920]}, {"axis": "0.00 0.14 0.99", "force_constant_eV/Å²": 2.29, "own_wavenumber_cm⁻¹": 785, "quartiles_cm⁻¹": [820, 820, 820]}], "harmonic_zero_point_energy_saved_by_D_meV": 49}], "bonds_by_method_with_70_sites_and_one_k_point_Å": {"mean from H#1 to La#3 and La#2": {"r²SCAN": 2.473, "HSE06": 2.48, "RPBE": 2.48}}, "host_crystal": {"primitive_cell_Å": ["3.9352 0.0000 0.0000", "-1.9676 3.4080 0.0000", "0.0000 0.0000 6.1270"], "supercell_matrices": {"120 sites": [[2, 4, 0], [2, -2, 0], [-1, -2, -2]], "70 sites": [[2, -1, 0], [-1, -3, -1], [1, 3, -1]]}}, "run_times": ["r²SCAN relaxation, force constants and local modes, in VASP, in the small cell (71 atoms): 15,063 s on 16 vCPUs (Intel Xeon).", "r²SCAN relaxation, force constants and local modes, in VASP, in the main cell (121 atoms): 28,204 s on 16 vCPUs (AMD EPYC).", "r²SCAN relaxation and displacements, in VASP, in the small cell (71 atoms): 5,438 s on 16 vCPUs (Intel Xeon).", "HSE06 relaxation and displacements, in VASP, in the small cell (71 atoms): 12,924 s on 32 vCPUs (AMD EPYC).", "PBEsol relaxation and displacements, in VASP, in the small cell (71 atoms): 2,437 s on 16 vCPUs (AMD EPYC).", "RPBE relaxation and displacements, in VASP, in the small cell (71 atoms): 4,018 s on 16 vCPUs (AMD EPYC).", "r²SCAN single point at another spin, in VASP, in the small cell (71 atoms): 641 s on 16 vCPUs (AMD EPYC)."]}